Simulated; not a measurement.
{"material": "Cm B₄C(010) on Pnma SnSe(100)", "family": "junctions of semiconductors and insulators", "design": {"substrate": "SnSe", "film": "B4C", "fit": 1}, "method": "One abrupt interface between two stoichiometric slabs in vacuum, at 0 K, with the film strained to the substrate. Indices are on the axes of each space group's standard setting. Each crystal was relaxed beforehand in r²SCAN+rVV10 in VASP. The learned potential PET-MAD ranked its faces and endings, and with D3 chose the arrangement, and but for magnetic metals and some other magnets set the film's thinning and inner displacements and each slab's far face, which DFT holds as they are. r²SCAN+rVV10 in our DFT code (PAW, 480 eV, dipole correction) relaxed up to 6 Å on each side of the interface, and the same atoms of each slab alone, for up to three pairs of endings. The values are those of the pair with the highest work of separation less the cost of its two cuts, which is the potential's less what the bare slabs gain in DFT. That pair's bare film is then compared, by its shape, with a table, made once beforehand, of the substrates that this library's calculations relaxed for the same cut of its face. Here the most like of them lies clearly above the lowest in a cell that tiles this one, of those with no more paired anions. So the film is also started from that lowest slab, strained to fit, and relaxed and run in the same way as the search's. It ends 0.60 J/m² lower, so the work of separation, the film's bare levels and the dipole are that film's. The field that carries the film's band edges to the interface in the joined cell is still fitted with the search's own film. Band edges are those of the unstrained bulk crystals in HSE06, plus any spin–orbit shift, lined up by the atoms' potentials in each slab's middle, and followed to the interface along any field there. The spin–orbit shifts of SnSe are from r²SCAN in VASP.", "check_against_measurements": {"summary": "The valence offsets were compared with published measurements on 103 pairs, whatever face was measured, and the conduction offsets on 40, many of them derived from measured gaps. They were 0.91 and 0.93 eV off (root mean square). Half of the valence offsets were within 0.38 eV, but 19 missed by over 1 eV, and the worst by 3.9 eV. Sorted afterwards, those with a face that is said to be made neutral by a partly filled plane, or with a warning of a field, did no better than predicting no change, and those with a gap of over 6 eV were about 1.2 eV off. The work and the dipole are unchecked. About a fifth of the library was added after this comparison: most of its magnets, ordered alloys and semimetals, every crystal of over 24 atoms, and those with Pr, Nd or a noble gas.", "properties": {"valence offset": {"bar": "missed, with a mean error in a change of 0.92 eV, against a bar of 0.35 and 1.76 for predicting no change", "least_change_taken_as_resolved": "0.95 eV"}, "conduction offset": {"bar": "missed, with a mean error in a change of 0.70 eV, against a bar of 0.35 and 1.42 for predicting no change", "least_change_taken_as_resolved": "0.95 eV"}}}, "warnings": ["B₄C is a small ordered cell, which stands for a crystal whose mixed atoms are usually disordered. Its gap and band edges may differ from a random one's by a few tenths of an eV.", "Real boron carbide's gap is much narrower than any ordered cell's.", "Nothing tests how far the two crystals would react in time, or whether this interface could be grown. Other faces, endings or oxygen contents can give very different values."], "caution": "Some of these results are doubtful; see the notes after them.", "substrate": {"formula": "SnSe", "space_group": "Pnma", "lattice_lengths_A": [11.486, 4.112, 4.608], "face": "(100)", "cells_in_the_ending": 1, "outer_planes_before_relaxing": "Sn, Se at 0.3 Å, Se at 2.7 Å", "on_the_relaxed_bare_face": "each element's outermost atom lies at a depth of 0.0 Å for Sn and 0.3 Å for Se", "hse06_gap_eV": 0.98, "r2scan_rvv10_gap_without_spin_orbit_coupling_eV": 0.84, "spin_orbit_coupling_included": true, "bare_ionisation_energy_eV": 4.72, "bare_electron_affinity_eV": 3.74}, "film": {"formula": "B4C", "space_group": "Cm", "lattice_lengths_A": [8.747, 5.592, 5.041], "face": "(010)", "cells_in_the_ending": 1, "outer_planes_before_relaxing": "B₂, B₂ at 0.5 Å, B₄C₃ at 1.4 Å, B₂ at 2.3 Å", "on_the_relaxed_bare_face": "each element's outermost atom lies at a depth of 0.0 Å for B and 1.1 Å for C", "note": "The lattice lengths are the unstrained crystal's, and the bare levels the strained film's.", "hse06_gap_eV": 3.78, "r2scan_rvv10_gap_without_spin_orbit_coupling_eV": 3.19, "spin_orbit_coupling_included": false, "bare_ionisation_energy_eV": 6.43, "bare_electron_affinity_eV": 2.65}, "fit": "3 cells of B₄C(010) on 6 of SnSe(100), with [102] along [001], in 113.7 Å² and 366 atoms; the film is strained by +3.2% and −5.0% in the plane and +1.0% along its normal", "values": {"valence_offset_eV": -0.91, "conduction_offset_eV": 1.89, "work_of_separation_J_per_m2": 2.05, "shortest_distance_across_A": 1.97, "interface_dipole_eV": 0.8, "alignment": "straddling (type I), with the lower conduction edge in SnSe and the higher valence edge in SnSe"}, "standard_errors": {}, "definitions": {"valence_offset_eV": "The film's valence edge less the substrate's.", "conduction_offset_eV": "The film's conduction edge less the substrate's.", "work_of_separation_J_per_m2": "The energy to part the interface into two relaxed slabs, with the film still strained.", "shortest_distance_across_A": "The shortest distance between an atom of the substrate and one of the film.", "interface_dipole_eV": "How far joining raises the film's levels against the substrate's, from where a common vacuum level puts them."}, "search": ["the learned potential PET-MAD, with D3's dispersion, relaxed 32 placings of 2 pairs of endings, and has a work of separation of 2.61 J/m² for this one, against its own bare slabs", "SnSe ends, before relaxing and in one cell of its face, in Sn, Se at 0.3 Å, Se at 2.7 Å", "B₄C ends, before relaxing and in one cell of its face, in B₂, B₂ at 0.5 Å, B₄C₃ at 1.4 Å, B₂ at 2.3 Å"], "other_endings": ["with B₄C ending in B, B₂ at 0.5 Å, B at 1.0 Å, B₄C₃ at 1.9 Å (the cut goes through a plane of B₂, and leaves it partly filled, with B), the search's own cells rank 1.70 J/m² behind in the same DFT, and that pair was taken no further"], "bonding": "shortest distance across 1.97 Å (B–Se, the film's atom first); contacts within 1.17 times their covalent radii and 0.7 Å of both atoms' shortest: B–Se 3.5 per nm² at 1.97–2.03 Å, C–Sn 5.3 per nm² at 2.16–2.41 Å, B–Sn 6.2 per nm² at 2.22–2.33 Å", "structure": {"cell_A": [[0.0, 9.216, 0.0], [-12.337, 0.0, 0.0], [0.0, 0.0, 51.84]], "symbols": "Sn Se Se Sn Sn Se Se Sn Sn Se Se Sn Sn Se Se Sn Sn Se Se Sn Sn Se Se Sn Sn Se Se Sn Sn Se Se Sn Sn Se Se Sn Sn Se Se Sn Sn Se Se Sn Sn Se Se Sn Sn Se Se Sn Sn Se Se Sn Sn Se Se Sn Sn Se Se Sn Sn Se Se Sn Sn Se Se Sn Sn Se Se Sn Sn Se Se Sn Sn Se Se Sn Sn Se Se Sn Sn Se Se Sn Sn Se Se Sn B B B B B B B B C C C B B B B B B B B B B B B C C C B B B B B B B B B B B B C C C B B B B B B B B B B B B C C C B B B B B B B B B B B B C C C B B B B B B B B B B B B C C C B B B B B B B B B B B B C C C B B B B B B B B B B B B C C C B B B B B B B B B B B B C C C B B B B B B B B B B B B C C C B B B B B B B B B B B B C C C B B B B B B B B B B B B C C C B B B B B B B B B B B B C C C B B B B B B B B B B B B C C C B B B B B B B B B B B B C C C B B B B B B B B B B B B C C C B B B B B B B B B B B B C C C B B B B B B B B B B B B C C C B B B B", "substrate_atoms": 96, "positions_from_the_learned_potential_A": [[-5.16, 4.13, 6.55], [-7.21, 2.27, 6.86], [-5.16, 4.58, 9.26], [-7.21, 1.81, 9.56], [-5.14, 2.87, 12.32], [-7.2, 0.09, 12.65], [-5.14, 2.39, 15.04], [-7.2, 0.56, 15.38], [-5.14, 4.04, 18.06], [-7.2, 2.22, 18.4], [-5.14, 4.52, 20.79], [-7.2, 1.74, 21.12], [-5.11, 3.1, 23.58], [-6.99, 9.1, 24.44], [-5.69, 2.7, 26.36], [-6.82, 0.46, 26.96], [-5.16, 8.73, 6.55], [-7.21, 6.88, 6.86], [-5.16, 9.18, 9.26], [-7.21, 6.42, 9.56], [-5.14, 7.48, 12.32], [-7.2, 4.7, 12.65], [-5.14, 7.0, 15.04], [-7.2, 5.17, 15.38], [-5.14, 8.65, 18.06], [-7.2, 6.82, 18.4], [-5.14, 9.13, 20.79], [-7.2, 6.35, 21.12], [-4.75, 7.37, 24.27], [-7.22, 4.97, 23.98], [-4.79, 5.99, 26.66], [-8.48, 6.42, 28.55], [-1.04, 4.13, 6.55], [-3.1, 2.27, 6.86], [-1.05, 4.58, 9.26], [-3.1, 1.81, 9.56], [-1.03, 2.87, 12.32], [-3.08, 0.09, 12.65], [-1.03, 2.39, 15.04], [-3.08, 0.56, 15.38], [-1.03, 4.04, 18.06], [-3.08, 2.22, 18.4], [-1.03, 4.52, 20.79], [-3.08, 1.74, 21.12], [-1.05, 3.11, 23.47], [-2.98, 0.23, 24.52], [-0.67, 2.94, 26.6], [-1.64, 8.8, 28.33], [-1.04, 8.73, 6.55], [-3.1, 6.88, 6.86], [-1.05, 9.18, 9.26], [-3.1, 6.42, 9.56], [-1.03, 7.48, 12.32], [-3.08, 4.7, 12.65], [-1.03, 7.0, 15.04], [-3.08, 5.17, 15.38], [-1.03, 8.65, 18.06], [-3.08, 6.82, 18.4], [-1.03, 9.13, 20.79], [-3.08, 6.35, 21.12], [-1.04, 7.93, 23.63], [-3.05, 4.73, 24.0], [-1.4, 6.4, 26.63], [-4.47, 3.43, 28.45], [-9.27, 4.13, 6.55], [-11.32, 2.27, 6.86], [-9.27, 4.58, 9.26], [-11.33, 1.81, 9.56], [-9.25, 2.87, 12.32], [-11.31, 0.09, 12.65], [-9.25, 2.39, 15.04], [-11.31, 0.56, 15.38], [-9.25, 4.04, 18.06], [-11.31, 2.22, 18.4], [-9.25, 4.52, 20.79], [-11.31, 1.74, 21.12], [-9.14, 3.06, 23.96], [-11.3, 0.34, 24.46], [-9.15, 3.68, 26.74], [-11.82, 0.67, 27.02], [-9.27, 8.73, 6.55], [-11.32, 6.88, 6.86], [-9.27, 9.18, 9.26], [-11.33, 6.42, 9.56], [-9.25, 7.48, 12.32], [-11.31, 4.7, 12.65], [-9.25, 7.0, 15.04], [-11.31, 5.17, 15.38], [-9.25, 8.65, 18.06], [-11.31, 6.82, 18.4], [-9.25, 9.13, 20.79], [-11.31, 6.35, 21.12], [-8.98, 7.32, 23.86], [-11.26, 4.86, 23.97], [-9.73, 7.34, 26.48], [-11.3, 5.24, 26.7], [-4.8, 2.36, 45.28], [-5.41, 3.88, 45.29], [-6.36, 2.66, 44.77], [-3.86, 3.59, 44.77], [-5.39, 1.46, 43.97], [-6.58, 4.2, 43.97], [-4.86, 4.82, 43.98], [-7.16, 0.08, 44.19], [-3.76, 2.12, 43.94], [-8.52, 0.1, 43.84], [-5.78, 0.02, 43.85], [-3.71, 3.65, 43.05], [-6.51, 2.61, 43.03], [-8.9, 0.82, 42.55], [-5.45, 8.53, 42.54], [-5.44, 3.95, 42.54], [-4.8, 2.34, 42.52], [-6.51, 7.23, 42.02], [-7.83, 2.11, 42.01], [-5.4, 6.16, 41.12], [-6.57, 8.78, 41.11], [-4.83, 0.12, 41.12], [-3.03, 1.62, 41.11], [-7.88, 0.62, 41.11], [-4.46, 1.65, 41.13], [-5.7, 4.64, 41.14], [-7.83, 2.12, 40.23], [-6.5, 7.23, 40.22], [-4.79, 2.35, 39.74], [-5.45, 3.94, 39.72], [-5.45, 8.55, 39.7], [-8.9, 0.82, 39.69], [-6.5, 2.61, 39.21], [-3.72, 3.65, 39.2], [-5.38, 1.55, 38.3], [-6.57, 4.17, 38.3], [-4.84, 4.74, 38.3], [-7.15, 0.13, 38.3], [-3.78, 2.16, 38.3], [-8.59, 0.11, 38.3], [-5.71, 0.03, 38.3], [-3.72, 3.65, 37.4], [-6.5, 2.62, 37.39], [-8.91, 0.82, 36.92], [-5.45, 8.54, 36.9], [-5.45, 3.94, 36.88], [-4.79, 2.36, 36.86], [-6.5, 7.22, 36.38], [-7.84, 2.11, 36.38], [-5.38, 6.16, 35.48], [-6.57, 8.78, 35.48], [-4.84, 0.13, 35.48], [-3.04, 1.66, 35.48], [-7.89, 0.63, 35.48], [-4.48, 1.65, 35.48], [-5.71, 4.64, 35.48], [-7.83, 2.12, 34.58], [-6.5, 7.23, 34.57], [-4.79, 2.35, 34.09], [-5.45, 3.94, 34.07], [-5.45, 8.55, 34.05], [-8.9, 0.82, 34.04], [-6.5, 2.61, 33.56], [-3.72, 3.65, 33.55], [-5.41, 1.55, 32.67], [-6.55, 4.2, 32.67], [-4.83, 4.74, 32.66], [-7.16, 0.06, 32.67], [-3.78, 2.14, 32.66], [-8.6, 0.12, 32.64], [-5.71, 0.04, 32.66], [-3.73, 3.64, 31.79], [-6.53, 2.66, 31.8], [-8.94, 0.83, 31.25], [-5.42, 8.55, 31.28], [-5.45, 3.95, 31.24], [-4.81, 2.35, 31.26], [-6.5, 7.24, 30.8], [-7.89, 2.18, 30.84], [-5.46, 6.09, 29.83], [-6.53, 8.84, 29.92], [-4.85, 0.18, 29.81], [-3.04, 1.54, 29.81], [-7.81, 0.73, 29.91], [-4.45, 1.69, 29.88], [-5.71, 4.55, 29.79], [-7.79, 2.38, 29.13], [-6.51, 7.29, 29.05], [-5.54, 8.58, 28.43], [-8.56, 0.99, 28.39], [-8.92, 5.44, 45.28], [-9.53, 6.95, 45.29], [-10.47, 5.73, 44.77], [-7.97, 6.66, 44.77], [-9.5, 4.53, 43.97], [-10.69, 7.27, 43.97], [-8.97, 7.89, 43.98], [-11.27, 3.15, 44.19], [-7.87, 5.19, 43.94], [-0.3, 3.18, 43.84], [-9.9, 3.09, 43.85], [-7.82, 6.72, 43.05], [-10.62, 5.69, 43.03], [-0.68, 3.9, 42.55], [-9.56, 2.38, 42.54], [-9.55, 7.02, 42.54], [-8.91, 5.42, 42.52], [-10.62, 1.08, 42.02], [-11.94, 5.18, 42.01], [-9.51, 0.02, 41.12], [-10.68, 2.64, 41.11], [-8.94, 3.19, 41.12], [-7.14, 4.69, 41.11], [-12.0, 3.69, 41.11], [-8.58, 4.73, 41.13], [-9.81, 7.71, 41.14], [-11.95, 5.19, 40.23], [-10.62, 1.08, 40.22], [-8.91, 5.43, 39.74], [-9.56, 7.01, 39.72], [-9.56, 2.4, 39.7], [-0.68, 3.89, 39.69], [-10.62, 5.69, 39.21], [-7.84, 6.72, 39.2], [-9.49, 4.62, 38.3], [-10.69, 7.24, 38.3], [-8.96, 7.81, 38.3], [-11.26, 3.2, 38.3], [-7.89, 5.24, 38.3], [-0.36, 3.19, 38.3], [-9.82, 3.1, 38.3], [-7.83, 6.72, 37.4], [-10.62, 5.69, 37.39], [-0.68, 3.89, 36.92], [-9.56, 2.4, 36.9], [-9.56, 7.01, 36.88], [-8.9, 5.43, 36.86], [-10.62, 1.08, 36.38], [-11.95, 5.19, 36.38], [-9.49, 0.01, 35.48], [-10.69, 2.64, 35.48], [-8.96, 3.2, 35.48], [-7.15, 4.74, 35.48], [-12.0, 3.7, 35.48], [-8.59, 4.72, 35.48], [-9.82, 7.71, 35.48], [-11.95, 5.19, 34.58], [-10.62, 1.08, 34.57], [-8.91, 5.43, 34.09], [-9.56, 7.01, 34.07], [-9.56, 2.4, 34.05], [-0.68, 3.89, 34.04], [-10.62, 5.69, 33.56], [-7.84, 6.72, 33.55], [-9.5, 4.63, 32.65], [-10.68, 7.23, 32.65], [-8.96, 7.81, 32.65], [-11.28, 3.2, 32.69], [-7.88, 5.23, 32.67], [-0.37, 3.18, 32.64], [-9.85, 3.11, 32.66], [-7.82, 6.73, 31.79], [-10.6, 5.67, 31.71], [-0.71, 3.85, 31.24], [-9.63, 2.42, 31.25], [-9.57, 7.02, 31.24], [-8.83, 5.42, 31.23], [-10.61, 1.07, 30.63], [-11.94, 5.13, 30.67], [-9.41, 0.03, 29.71], [-10.71, 2.63, 29.75], [-9.1, 3.32, 29.89], [-7.11, 3.97, 29.54], [-12.06, 3.61, 29.77], [-8.45, 4.72, 29.89], [-9.78, 7.71, 29.79], [-12.08, 5.07, 28.89], [-10.36, 1.15, 28.73], [-9.4, 2.54, 28.4], [-0.84, 3.8, 28.41], [-0.69, 8.51, 45.28], [-1.3, 0.8, 45.29], [-2.24, 8.8, 44.77], [-12.08, 0.52, 44.77], [-1.27, 7.6, 43.97], [-2.47, 1.13, 43.97], [-0.74, 1.74, 43.98], [-3.05, 6.22, 44.19], [-11.99, 8.26, 43.94], [-4.41, 6.25, 43.84], [-1.67, 6.17, 43.85], [-11.93, 0.58, 43.05], [-2.4, 8.76, 43.03], [-4.79, 6.97, 42.55], [-1.34, 5.46, 42.54], [-1.33, 0.87, 42.54], [-0.68, 8.49, 42.52], [-2.4, 4.16, 42.02], [-3.72, 8.25, 42.01], [-1.28, 3.09, 41.12], [-2.46, 5.71, 41.11], [-0.72, 6.27, 41.12], [-11.25, 7.76, 41.11], [-3.77, 6.76, 41.11], [-0.35, 7.8, 41.13], [-1.59, 1.56, 41.14], [-3.72, 8.26, 40.23], [-2.39, 4.15, 40.22], [-0.68, 8.5, 39.74], [-1.34, 0.86, 39.72], [-1.33, 5.48, 39.7], [-4.79, 6.96, 39.69], [-2.39, 8.76, 39.21], [-11.95, 0.58, 39.2], [-1.27, 7.69, 38.3], [-2.46, 1.1, 38.3], [-0.73, 1.66, 38.3], [-3.04, 6.27, 38.3], [-12.0, 8.31, 38.3], [-4.48, 6.26, 38.3], [-1.59, 6.18, 38.3], [-11.95, 0.58, 37.4], [-2.39, 8.76, 37.39], [-4.79, 6.96, 36.92], [-1.34, 5.47, 36.9], [-1.33, 0.87, 36.88], [-0.68, 8.5, 36.86], [-2.39, 4.15, 36.38], [-3.72, 8.26, 36.38], [-1.27, 3.08, 35.48], [-2.46, 5.71, 35.48], [-0.73, 6.27, 35.48], [-11.26, 7.81, 35.48], [-3.78, 6.77, 35.48], [-0.36, 7.79, 35.48], [-1.59, 1.57, 35.48], [-3.72, 8.26, 34.58], [-2.39, 4.15, 34.57], [-0.68, 8.5, 34.09], [-1.34, 0.86, 34.07], [-1.33, 5.48, 34.05], [-4.79, 6.96, 34.04], [-2.39, 8.76, 33.56], [-11.95, 0.58, 33.55], [-1.28, 7.68, 32.66], [-2.45, 1.09, 32.65], [-0.71, 1.65, 32.64], [-3.01, 6.22, 32.66], [-11.99, 8.28, 32.65], [-4.45, 6.26, 32.66], [-1.57, 6.16, 32.64], [-11.94, 0.55, 31.72], [-2.39, 8.74, 31.75], [-4.81, 6.94, 31.27], [-1.31, 5.46, 31.23], [-1.33, 0.83, 31.23], [-0.65, 8.46, 31.23], [-2.41, 4.14, 30.77], [-3.74, 8.24, 30.72], [-1.35, 2.98, 29.82], [-2.49, 5.71, 29.83], [-0.72, 6.25, 29.79], [-11.22, 7.74, 29.63], [-3.83, 6.74, 29.83], [-0.32, 7.78, 29.82], [-1.63, 1.45, 29.82], [-3.81, 8.23, 28.93], [-2.44, 4.15, 28.99], [-1.44, 5.45, 28.41], [-4.91, 6.97, 28.36]], "relaxed_positions_A": [[-5.16, 4.13, 6.55], [-7.21, 2.27, 6.86], [-5.16, 4.58, 9.26], [-7.21, 1.81, 9.56], [-5.14, 2.87, 12.32], [-7.2, 0.09, 12.65], [-5.14, 2.39, 15.04], [-7.2, 0.56, 15.38], [-5.14, 4.04, 18.06], [-7.2, 2.22, 18.4], [-5.14, 4.52, 20.79], [-7.2, 1.74, 21.12], [-5.12, 3.08, 23.59], [-7.0, 9.05, 24.42], [-5.68, 2.65, 26.32], [-6.86, 0.42, 26.95], [-5.16, 8.73, 6.55], [-7.21, 6.88, 6.86], [-5.16, 9.18, 9.26], [-7.21, 6.42, 9.56], [-5.14, 7.48, 12.32], [-7.2, 4.7, 12.65], [-5.14, 7.0, 15.04], [-7.2, 5.17, 15.38], [-5.14, 8.65, 18.06], [-7.2, 6.82, 18.4], [-5.14, 9.13, 20.79], [-7.2, 6.35, 21.12], [-4.75, 7.33, 24.27], [-7.26, 4.96, 23.96], [-4.79, 5.97, 26.68], [-8.49, 6.41, 28.53], [-1.04, 4.13, 6.55], [-3.1, 2.27, 6.86], [-1.05, 4.58, 9.26], [-3.1, 1.81, 9.56], [-1.03, 2.87, 12.32], [-3.08, 0.09, 12.65], [-1.03, 2.39, 15.04], [-3.08, 0.56, 15.38], [-1.03, 4.04, 18.06], [-3.08, 2.22, 18.4], [-1.03, 4.52, 20.79], [-3.08, 1.74, 21.12], [-1.06, 3.1, 23.42], [-3.03, 0.2, 24.59], [-0.66, 2.96, 26.61], [-1.65, 8.8, 28.29], [-1.04, 8.73, 6.55], [-3.1, 6.88, 6.86], [-1.05, 9.18, 9.26], [-3.1, 6.42, 9.56], [-1.03, 7.48, 12.32], [-3.08, 4.7, 12.65], [-1.03, 7.0, 15.04], [-3.08, 5.17, 15.38], [-1.03, 8.65, 18.06], [-3.08, 6.82, 18.4], [-1.03, 9.13, 20.79], [-3.08, 6.35, 21.12], [-1.09, 7.96, 23.63], [-3.07, 4.72, 23.96], [-1.44, 6.36, 26.61], [-4.47, 3.45, 28.42], [-9.27, 4.13, 6.55], [-11.32, 2.27, 6.86], [-9.27, 4.58, 9.26], [-11.33, 1.81, 9.56], [-9.25, 2.87, 12.32], [-11.31, 0.09, 12.65], [-9.25, 2.39, 15.04], [-11.31, 0.56, 15.38], [-9.25, 4.04, 18.06], [-11.31, 2.22, 18.4], [-9.25, 4.52, 20.79], [-11.31, 1.74, 21.12], [-9.19, 3.07, 23.93], [-11.33, 0.33, 24.46], [-9.17, 3.67, 26.74], [-11.81, 0.68, 27.01], [-9.27, 8.73, 6.55], [-11.32, 6.88, 6.86], [-9.27, 9.18, 9.26], [-11.33, 6.42, 9.56], [-9.25, 7.48, 12.32], [-11.31, 4.7, 12.65], [-9.25, 7.0, 15.04], [-11.31, 5.17, 15.38], [-9.25, 8.65, 18.06], [-11.31, 6.82, 18.4], [-9.25, 9.13, 20.79], [-11.31, 6.35, 21.12], [-8.98, 7.27, 23.85], [-11.29, 4.84, 23.95], [-9.74, 7.36, 26.46], [-11.31, 5.26, 26.73], [-4.81, 2.36, 45.3], [-5.42, 3.88, 45.3], [-6.36, 2.66, 44.78], [-3.86, 3.59, 44.78], [-5.39, 1.46, 43.98], [-6.58, 4.2, 43.98], [-4.86, 4.82, 44.0], [-7.16, 0.08, 44.2], [-3.77, 2.12, 43.96], [-8.53, 0.1, 43.85], [-5.79, 0.02, 43.86], [-3.71, 3.65, 43.06], [-6.52, 2.61, 43.05], [-8.91, 0.82, 42.57], [-5.45, 8.53, 42.56], [-5.44, 3.95, 42.56], [-4.8, 2.34, 42.53], [-6.51, 7.23, 42.04], [-7.84, 2.11, 42.03], [-5.4, 6.16, 41.14], [-6.58, 8.78, 41.13], [-4.84, 0.12, 41.14], [-3.03, 1.62, 41.12], [-7.89, 0.62, 41.13], [-4.47, 1.65, 41.14], [-5.71, 4.64, 41.15], [-7.84, 2.12, 40.24], [-6.51, 7.23, 40.24], [-4.8, 2.35, 39.76], [-5.45, 3.94, 39.74], [-5.45, 8.55, 39.72], [-8.91, 0.82, 39.7], [-6.51, 2.61, 39.22], [-3.73, 3.65, 39.22], [-5.38, 1.55, 38.32], [-6.58, 4.17, 38.32], [-4.85, 4.74, 38.32], [-7.15, 0.13, 38.32], [-3.78, 2.16, 38.32], [-8.59, 0.11, 38.32], [-5.71, 0.03, 38.32], [-3.73, 3.65, 37.42], [-6.51, 2.62, 37.41], [-8.91, 0.82, 36.93], [-5.45, 8.54, 36.92], [-5.45, 3.94, 36.9], [-4.8, 2.36, 36.88], [-6.51, 7.22, 36.4], [-7.84, 2.11, 36.39], [-5.38, 6.16, 35.49], [-6.58, 8.78, 35.49], [-4.85, 0.13, 35.49], [-3.04, 1.66, 35.5], [-7.89, 0.63, 35.49], [-4.48, 1.65, 35.49], [-5.71, 4.64, 35.49], [-7.84, 2.12, 34.6], [-6.51, 7.23, 34.59], [-4.8, 2.35, 34.11], [-5.45, 3.94, 34.09], [-5.45, 8.55, 34.07], [-8.91, 0.82, 34.06], [-6.51, 2.61, 33.57], [-3.73, 3.65, 33.57], [-5.43, 1.55, 32.68], [-6.55, 4.2, 32.68], [-4.82, 4.74, 32.67], [-7.15, 0.07, 32.67], [-3.79, 2.15, 32.68], [-8.59, 0.12, 32.66], [-5.71, 0.03, 32.68], [-3.74, 3.64, 31.79], [-6.53, 2.65, 31.81], [-8.94, 0.83, 31.27], [-5.42, 8.56, 31.29], [-5.45, 3.95, 31.24], [-4.82, 2.35, 31.26], [-6.5, 7.23, 30.82], [-7.89, 2.16, 30.85], [-5.48, 6.09, 29.84], [-6.53, 8.84, 29.93], [-4.84, 0.18, 29.82], [-3.04, 1.56, 29.82], [-7.83, 0.71, 29.93], [-4.46, 1.69, 29.89], [-5.72, 4.55, 29.79], [-7.79, 2.39, 29.13], [-6.51, 7.28, 29.05], [-5.53, 8.58, 28.44], [-8.58, 0.97, 28.41], [-8.92, 5.44, 45.3], [-9.53, 6.95, 45.3], [-10.47, 5.73, 44.78], [-7.98, 6.66, 44.78], [-9.5, 4.53, 43.98], [-10.69, 7.27, 43.98], [-8.97, 7.89, 44.0], [-11.27, 3.15, 44.2], [-7.88, 5.19, 43.96], [-0.3, 3.18, 43.85], [-9.9, 3.09, 43.86], [-7.82, 6.72, 43.06], [-10.63, 5.69, 43.05], [-0.68, 3.9, 42.57], [-9.57, 2.38, 42.56], [-9.55, 7.02, 42.56], [-8.91, 5.42, 42.53], [-10.62, 1.08, 42.04], [-11.95, 5.18, 42.03], [-9.51, 0.02, 41.14], [-10.69, 2.64, 41.13], [-8.95, 3.19, 41.14], [-7.14, 4.69, 41.12], [-12.0, 3.69, 41.13], [-8.58, 4.73, 41.14], [-9.82, 7.71, 41.15], [-11.95, 5.19, 40.24], [-10.62, 1.08, 40.24], [-8.91, 5.43, 39.76], [-9.56, 7.01, 39.74], [-9.56, 2.4, 39.72], [-0.68, 3.89, 39.7], [-10.62, 5.69, 39.22], [-7.84, 6.72, 39.22], [-9.5, 4.62, 38.32], [-10.69, 7.24, 38.32], [-8.96, 7.81, 38.32], [-11.27, 3.2, 38.32], [-7.89, 5.24, 38.32], [-0.37, 3.19, 38.32], [-9.82, 3.1, 38.32], [-7.84, 6.72, 37.42], [-10.62, 5.69, 37.41], [-0.69, 3.89, 36.93], [-9.56, 2.4, 36.92], [-9.56, 7.01, 36.9], [-8.91, 5.43, 36.88], [-10.62, 1.08, 36.4], [-11.95, 5.19, 36.39], [-9.5, 0.01, 35.49], [-10.69, 2.64, 35.49], [-8.96, 3.2, 35.49], [-7.15, 4.74, 35.5], [-12.0, 3.7, 35.49], [-8.59, 4.72, 35.49], [-9.82, 7.71, 35.49], [-11.95, 5.19, 34.6], [-10.62, 1.08, 34.59], [-8.91, 5.43, 34.11], [-9.56, 7.01, 34.09], [-9.56, 2.4, 34.07], [-0.68, 3.89, 34.06], [-10.62, 5.69, 33.57], [-7.84, 6.72, 33.57], [-9.52, 4.62, 32.66], [-10.67, 7.24, 32.66], [-8.95, 7.81, 32.67], [-11.27, 3.15, 32.68], [-7.88, 5.23, 32.68], [-0.37, 3.18, 32.66], [-9.85, 3.1, 32.68], [-7.83, 6.73, 31.8], [-10.6, 5.68, 31.73], [-0.71, 3.85, 31.26], [-9.62, 2.42, 31.26], [-9.56, 7.02, 31.24], [-8.83, 5.42, 31.24], [-10.63, 1.07, 30.66], [-11.94, 5.14, 30.7], [-9.42, 0.01, 29.74], [-10.71, 2.64, 29.78], [-9.08, 3.32, 29.89], [-7.11, 4.0, 29.49], [-12.06, 3.63, 29.8], [-8.47, 4.72, 29.88], [-9.78, 7.69, 29.8], [-12.07, 5.08, 28.91], [-10.38, 1.15, 28.76], [-9.41, 2.54, 28.41], [-0.83, 3.79, 28.42], [-0.7, 8.51, 45.3], [-1.31, 0.8, 45.3], [-2.25, 8.8, 44.78], [-12.09, 0.52, 44.78], [-1.28, 7.6, 43.98], [-2.47, 1.13, 43.98], [-0.75, 1.74, 44.0], [-3.05, 6.22, 44.2], [-11.99, 8.26, 43.96], [-4.42, 6.25, 43.85], [-1.68, 6.17, 43.86], [-11.94, 0.58, 43.06], [-2.4, 8.76, 43.05], [-4.8, 6.97, 42.57], [-1.34, 5.46, 42.56], [-1.33, 0.87, 42.56], [-0.69, 8.49, 42.53], [-2.4, 4.16, 42.04], [-3.72, 8.25, 42.03], [-1.29, 3.09, 41.14], [-2.46, 5.71, 41.13], [-0.72, 6.27, 41.14], [-11.26, 7.76, 41.12], [-3.78, 6.76, 41.13], [-0.36, 7.8, 41.14], [-1.59, 1.56, 41.15], [-3.73, 8.26, 40.24], [-2.4, 4.15, 40.24], [-0.69, 8.5, 39.76], [-1.34, 0.86, 39.74], [-1.34, 5.48, 39.72], [-4.8, 6.96, 39.7], [-2.4, 8.76, 39.22], [-11.95, 0.58, 39.22], [-1.27, 7.69, 38.32], [-2.47, 1.1, 38.32], [-0.73, 1.66, 38.32], [-3.04, 6.27, 38.32], [-12.0, 8.31, 38.32], [-4.48, 6.26, 38.32], [-1.6, 6.18, 38.32], [-11.95, 0.58, 37.42], [-2.4, 8.76, 37.41], [-4.8, 6.96, 36.93], [-1.34, 5.47, 36.92], [-1.34, 0.87, 36.9], [-0.68, 8.5, 36.88], [-2.4, 4.15, 36.4], [-3.73, 8.26, 36.39], [-1.27, 3.08, 35.49], [-2.47, 5.71, 35.49], [-0.73, 6.27, 35.49], [-11.27, 7.81, 35.5], [-3.78, 6.77, 35.49], [-0.37, 7.79, 35.49], [-1.6, 1.57, 35.49], [-3.73, 8.26, 34.6], [-2.4, 4.15, 34.59], [-0.69, 8.5, 34.11], [-1.34, 0.86, 34.09], [-1.34, 5.48, 34.07], [-4.8, 6.96, 34.06], [-2.4, 8.76, 33.57], [-11.95, 0.58, 33.57], [-1.3, 7.68, 32.67], [-2.45, 1.1, 32.67], [-0.71, 1.65, 32.65], [-3.01, 6.21, 32.67], [-12.0, 8.29, 32.67], [-4.44, 6.26, 32.67], [-1.58, 6.15, 32.66], [-11.95, 0.55, 31.73], [-2.4, 8.74, 31.76], [-4.82, 6.94, 31.29], [-1.31, 5.46, 31.25], [-1.34, 0.84, 31.24], [-0.67, 8.46, 31.23], [-2.41, 4.14, 30.78], [-3.74, 8.24, 30.74], [-1.36, 2.98, 29.83], [-2.48, 5.72, 29.84], [-0.72, 6.27, 29.81], [-11.23, 7.74, 29.66], [-3.83, 6.74, 29.84], [-0.34, 7.79, 29.83], [-1.62, 1.45, 29.82], [-3.81, 8.22, 28.95], [-2.43, 4.15, 29.0], [-1.43, 5.45, 28.41], [-4.91, 6.96, 28.38]], "largest_force_eV_per_A": 0.033}, "notes_on_the_results": {"warnings": ["Alone, the slab of B₄C has states deep in its gap, as a face that isn't fully reconstructed does. Its bare levels, the dipole and the work may therefore be far from a real surface's, and so may the line-up where the crystals hardly bond.", "The joined cell has rearranged, moving an atom of Sn in SnSe by 2.7 Å, and another search could end elsewhere.", "The crystals have begun to react or mix, and the values include that. These atoms have lost at least half of their shortest bonds to their own crystal, and are bonded to the other: 1 Sn of SnSe (from Se to C).", "Alone, the slab of B₄C has rearranged, moving an atom of B by 2.2 Å. Its bare levels are that slab's, and the work is measured against it.", "The joined cell is the search's own, and wasn't started again from the lower bare film, so it may not be the lowest. A lower one would have a higher work, and could have another line-up and dipole.", "The comparison with measurements had each search's own bare slabs and joined cell, so it doesn't test a work that is found this way."]}, "run_times": ["structure search with the learned potential PET-MAD and D3 (366 atoms): 1,481 s on 16 vCPUs (Intel Xeon).", "r²SCAN+rVV10 potentials and edges of a bulk crystal in our DFT code, 2 runs (8 to 15 atoms): 5 to 18 s each on 16 vCPUs (AMD EPYC).", "HSE06 band edges of a bulk crystal in our DFT code, 2 runs (8 to 15 atoms): 6 to 15 s each on 16 vCPUs (AMD EPYC).", "r²SCAN+rVV10 relaxation of a slab in our DFT code, 5 runs (96 to 366 atoms): 114 to 3,717 s each on 16 vCPUs (AMD EPYC, Intel Xeon).", "r²SCAN+rVV10 single point of a slab in our DFT code, 5 runs (96 to 366 atoms): 48 to 552 s each on 16 vCPUs (AMD EPYC, Intel Xeon).", "r²SCAN+rVV10 relaxation of the film that starts from the table's slab in our DFT code, 2 runs (270 atoms): 925 to 1,037 s each on 16 vCPUs (Intel Xeon).", "r²SCAN+rVV10 single point of the film that starts from the table's slab in our DFT code (270 atoms): 158 s on 16 vCPUs (Intel Xeon).", "HSE06 band edges of SnSe, at listed points and over the zone, in our DFT code (8 atoms): 16 s on 16 vCPUs (AMD EPYC).", "HSE06 band edges of B₄C, at listed points and over the zone, in our DFT code (15 atoms): 14 s on 16 vCPUs (AMD EPYC)."]}